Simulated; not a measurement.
{"formula": "Au2PoS", "space_group": "Cm", "property": "plasma frequency and Fermi velocity", "method": {"name": "r²SCAN+rVV10", "program": "The DFT code and BoltzTraP2 26.3.1", "known_error": "In our tests on 28 metals, its plasma frequencies missed the measured ones by 13% in the median and were mostly too high, most of all in the magnets Fe and FeSn, at 1.7 and 2.6 times the measured."}, "notes": ["BoltzTraP2 interpolated the bands from 614 irreducible k-points. The sums over the Fermi surface are at 300 K, without spin–orbit coupling. The plasma frequency is Drude's, unscreened. All electrons are taken to have one mean free path λ, which isn't calculated. Correlations that make electrons heavier are left out.", "The remaining notes are on the crystal's structure and ground state.", "Nearly all the compounds of Po from which the hull is built are copies of like elements' compounds, so a missing competing phase is likelier than usual."], "structure": {"cell": {"a": 8.212, "b": 3.832, "c": 6.528, "beta": 107.92}, "sites": [["Au", "2a", 0, 0, 0], ["Au", "2a", 0.5049, 0, 0.5474], ["Po", "2a", 0.6887, 0, 0.2702], ["S", "2a", 0.3486, 0, 0.7926]], "relaxed_in": "r²SCAN+rVV10", "starting_structure": "a guess, made by putting other elements into another crystal's structure, with its cell estimated from like compounds, by learned potentials and a fit to DFT's volumes"}, "values": {"plasma_frequency_eV": 1.89, "rms_fermi_velocity_1e5_m_per_s": 4.92, "resistivity_times_mean_free_path_1e-16_ohm_m2": 71.3, "lowest_plasma_frequency_eV": 1.17, "highest_plasma_frequency_eV": 2.22, "resistivity_times_mean_free_path_along_best_axis_1e-16_ohm_m2": 53.3, "resistivity_times_mean_free_path_along_worst_axis_1e-16_ohm_m2": 158}, "ground_state": {"method": "r²SCAN+rVV10", "program": "dft", "energy_above_hull_meV_per_atom": 46, "magnetic_order": "none"}, "notes_on_the_results": {"notes": ["The plasma frequency is 2.22 eV at 9° from [101], 2.11 along b and 1.17 at 4° from [10−1], with a root mean square of 1.89. On their own k-mesh, these sums have 0.14 states per eV and atom at the Fermi level.", "The resistivity times λ is 53.3 × 10⁻¹⁶ Ω m² at 5° from [101], 59.0 along b and 158 at 9° from [10−1], with a harmonic mean of 71.3."]}, "run_times": {"this_property": ["r²SCAN+rVV10 single point with band energies (4 atoms, 480 k-points, bands at 199 k-points): 66 s on 4 vCPUs (Intel Xeon).", "r²SCAN+rVV10 single point with band energies, 2 runs (4 atoms, 480 k-points): 18 s (bands at 320 k-points) and 28 s (bands at 614 k-points) on 16 vCPUs (Intel Xeon).", "BoltzTraP2, band interpolation and Boltzmann transport, 2 runs (4 atoms, 2 bands): 3 s (199 irreducible k-points) and 3 s (614 irreducible k-points) on 4 vCPUs (AMD EPYC).", "Together these used 17 vCPU-minutes."]}}